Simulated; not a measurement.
{"material": "P6₃/mmc NiAs(10-10) on Fm-3m PbS(110)", "family": "metals on semiconductors and insulators", "design": {"substrate": "PbS", "film": "NiAs", "fit": 1}, "method": "One abrupt interface between two stoichiometric slabs in vacuum, at 0 K, with the film strained to the substrate. Indices are on the axes of each space group's standard setting. Each crystal was relaxed beforehand in r²SCAN+rVV10 in VASP. The learned potential PET-MAD ranked its faces and endings, and with D3 chose the arrangement, and but for magnetic metals and some other magnets set the film's thinning and inner displacements and each slab's far face, which DFT holds as they are. r²SCAN+rVV10 in our DFT code (PAW, 480 eV, dipole correction) relaxed up to 6 Å on each side of the interface, and the same atoms of each slab alone, for up to three pairs of endings. The values are those of the pair with the highest work of separation less the cost of its two cuts, which is the potential's less what the bare slabs gain in DFT. Band edges are those of the unstrained bulk crystals in HSE06, plus any spin–orbit shift, lined up by the atoms' potentials in each slab's middle, and followed to the interface along any field there. The spin–orbit shifts of PbS are HSE06's own, on that build. They're how far the whole zone's edges move, against the mean potential, when the coupling is turned on.", "check_against_measurements": {"summary": "The barriers were compared with published measurements on 249 pairs, whatever face was measured and with a pair's two barriers related by its measured gap, and were 0.45 eV off for electrons and 0.53 for holes (root mean square), with the largest misses on wide gaps. Their differences between two substrates under one metal beat predicting none, though for electrons only narrowly without the gaps of over 5 eV, but those between two metals on one substrate didn't: they were 0.44 eV off against 0.38, though 70% of those measured at 0.2 eV or more had the right sign. The works were compared with those of 62 pairs, mostly from liquid drops on ceramics or glass and then raised by 28% (the median by which the solid metals' calculated surface energies exceed their liquids' measured surface tensions), and were 0.76 J/m² too high on average, most of all on nitrides, SiC and diamond, and their differences were worse than predicting none (1.04 against 0.54 J/m²). The dipole is unchecked. Where two metals' barriers were calculated to differ by 0.65 eV or more, the measured difference was typically a third of that, so a ranking of metals is the calculation's, and may not hold in real contacts. The 25 electron barriers that were calculated at 0.6 eV or less, with 1.5 eV or more for holes, were 0.5 eV too low on average. About a fifth of the library was added after this comparison: most of its magnets, ordered alloys and semimetals, every crystal of over 24 atoms, and those with Pr, Nd or a noble gas. Eleven electron barriers with those metals, seven of them Cr's, were then 0.77 eV off, or 0.43 without Cr on BN, which was 2.2 eV too low. Three more were stopped unfinished.", "properties": {"electron barrier": {"bar": "missed, with an error in a change of substrate of 0.63 eV, against a bar of 0.40 and 1.31 for predicting no change", "least_change_taken_as_resolved": "0.65 eV"}, "hole barrier": {"bar": "missed, with an error in a change of substrate of 0.80 eV, against a bar of 0.40 and 1.71 for predicting no change", "least_change_taken_as_resolved": "0.8 eV"}}, "failed": {"a barrier's change between two metals on one substrate": "an error of 0.44 eV, against a bar of 0.40 and 0.38 for predicting no change", "work of separation": "an error in a change of 1.04 J/m², against a bar of 0.45 and 0.54 for predicting no change"}}, "known_limit": "Against measurements of liquid metals on crystals with a gap, this method's works of separation did worse than predicting no change. They are those of ideal, clean faces, and can be many times the measured ones, above all on diamond, SiC and nitrides. Our DFT code often warns that a k-mesh, which is shifted off Γ, lacks the crystal's symmetry. For 107 bulk crystals with that warning, the HSE06 gaps were within 0.1 eV of VASP's. Its effect on the slabs is untested.", "warnings": ["Nothing tests how far the two crystals would react in time, or whether this interface could be grown. Other faces, endings or oxygen contents can give very different values."], "caution": "Some of these results are doubtful; see the notes after them.", "substrate": {"formula": "PbS", "space_group": "Fm-3m", "lattice_lengths_A": [5.944, 5.944, 5.944], "face": "(110)", "cells_in_the_ending": 1, "outer_planes_before_relaxing": "PbS, PbS at 2.1 Å", "on_the_relaxed_bare_face": "each element's outermost atom lies at a depth of 0.0 Å for Pb and 0.1 Å for S", "hse06_gap_eV": 0.3, "r2scan_rvv10_gap_without_spin_orbit_coupling_eV": 0.59, "spin_orbit_coupling_included": true, "bare_ionisation_energy_eV": 4.56, "bare_electron_affinity_eV": 4.26}, "film": {"formula": "NiAs", "space_group": "P6_3/mmc", "lattice_lengths_A": [3.593, 3.593, 4.999], "face": "(10-10)", "cells_in_the_ending": 1, "outer_planes_before_relaxing": "As, Ni₂ at 1.0 Å, As at 2.1 Å", "on_the_relaxed_bare_face": "each element's outermost atom lies at a depth of 0.0 Å for As and 1.1 Å for Ni", "note": "The lattice lengths are the unstrained crystal's, and the bare levels the strained film's.", "bare_work_function_eV": 5.09}, "fit": "4 cells of NiAs(10-10) on 3 of PbS(110), with [1-210] along [1-1-2], in 75.0 Å² and 130 atoms; the film is strained by +3.0% and +1.3% in the plane and −2.0% along its normal", "values": {"electron_barrier_eV": -0.07, "hole_barrier_eV": 0.37, "work_of_separation_J_per_m2": 0.63, "shortest_distance_across_A": 2.3, "interface_dipole_eV": 0.9}, "standard_errors": {"electron_barrier_eV": 0.07, "hole_barrier_eV": 0.07, "interface_dipole_eV": 0.07}, "definitions": {"electron_barrier_eV": "The substrate's conduction edge less the Fermi level.", "hole_barrier_eV": "The Fermi level less the substrate's valence edge.", "work_of_separation_J_per_m2": "The energy to part the interface into two relaxed slabs, with the film still strained.", "shortest_distance_across_A": "The shortest distance between an atom of the substrate and one of the film.", "interface_dipole_eV": "How far joining raises the film's levels against the substrate's, from where a common vacuum level puts them.", "standard_errors": "Rough allowances for tied endings, a field in a slab, charge in r²SCAN's bands or a semimetal's gap on the k-mesh. They aren't statistical, and leave out the method's own error."}, "search": ["the learned potential PET-MAD, with D3's dispersion, relaxed 32 placings, and has a work of separation of 0.69 J/m² for this one", "PbS ends, before relaxing and in one cell of its face, in PbS, PbS at 2.1 Å", "NiAs ends, before relaxing and in one cell of its face, in As, Ni₂ at 1.0 Å, As at 2.1 Å"], "other_endings": [], "bonding": "shortest distance across 2.30 Å (As–S, the film's atom first); contacts within 1.17 times their covalent radii and 0.7 Å of both atoms' shortest: As–S 2.7 per nm² at 2.30–2.50 Å, As–Pb 2.7 per nm² at 2.81–2.90 Å, Ni–Pb 1.3 per nm² at 3.10 Å", "structure": {"cell_A": [[4.203, 5.944, 0.0], [-8.407, 5.944, 0.0], [0.0, 0.0, 48.0]], "symbols": "Pb S Pb S Pb S Pb S Pb S Pb S Pb S Pb S Pb S Pb S Pb S Pb S Pb S Pb S Pb S Pb S Pb S Pb S Pb S Pb S Pb S Pb S Pb S Pb S Pb S Pb S Pb S Pb S Pb S Pb S Pb S Pb S Pb S As Ni Ni As As Ni Ni As As Ni Ni As As Ni Ni As As Ni Ni As As Ni Ni As As Ni Ni As As Ni Ni As As Ni Ni As As Ni Ni As As Ni Ni As As Ni Ni As As Ni Ni As As Ni Ni As As Ni Ni As As Ni Ni As", "substrate_atoms": 66, "positions_from_the_learned_potential_A": [[-4.2, 6.17, 6.98], [-4.21, 8.83, 7.06], [-2.1, 8.96, 8.9], [-2.1, 5.98, 8.83], [-4.2, 6.03, 11.2], [-4.2, 8.81, 11.23], [-2.1, 8.92, 13.23], [-2.1, 5.94, 13.23], [-4.2, 5.94, 15.33], [-4.2, 8.92, 15.33], [-2.1, 8.92, 17.43], [-2.1, 5.94, 17.43], [-4.2, 5.94, 19.53], [-4.2, 8.92, 19.53], [-2.1, 8.92, 21.63], [-2.1, 5.94, 21.63], [-4.21, 5.97, 23.69], [-4.22, 8.93, 23.66], [-2.13, 8.93, 25.89], [-2.05, 5.96, 25.9], [-4.25, 6.01, 27.56], [-4.2, 8.89, 27.85], [0.0, 0.22, 6.98], [-0.0, 2.88, 7.06], [2.1, 3.02, 8.9], [-6.3, 5.98, 8.83], [-0.0, 0.08, 11.2], [0.0, 2.87, 11.23], [2.1, 2.97, 13.23], [-6.3, 5.94, 13.23], [0.0, 0.0, 15.33], [-0.0, 2.97, 15.33], [-6.3, 8.92, 17.43], [-6.3, 5.94, 17.43], [0.0, 0.0, 19.53], [-0.0, 2.97, 19.53], [2.1, 2.97, 21.63], [-6.3, 5.94, 21.63], [-0.03, 0.05, 23.74], [-0.04, 2.99, 23.69], [-6.22, 9.0, 25.93], [-6.37, 5.99, 25.66], [-4.1, 11.74, 27.96], [0.1, 3.03, 27.93], [0.0, 6.17, 6.98], [-0.0, 8.83, 7.06], [-2.1, 3.02, 8.9], [2.1, 5.98, 8.83], [-0.0, 6.03, 11.2], [0.0, 8.81, 11.23], [-2.1, 2.97, 13.23], [2.1, 5.94, 13.23], [-0.0, 5.94, 15.33], [-4.2, 2.97, 15.33], [-2.1, 2.97, 17.43], [2.1, 5.94, 17.43], [-0.0, 5.94, 19.53], [-4.2, 2.97, 19.53], [-2.1, 2.97, 21.63], [2.1, 5.94, 21.63], [0.01, 5.94, 23.74], [-4.13, 2.95, 23.73], [-2.14, 2.97, 25.92], [2.15, 5.98, 26.07], [0.03, 6.14, 28.25], [-4.27, 3.04, 27.85], [-2.67, 3.09, 41.02], [-2.63, 5.28, 39.99], [-0.61, 3.86, 39.99], [1.53, 4.57, 39.27], [-1.62, 4.58, 38.02], [-1.63, 6.81, 37.11], [0.49, 5.32, 37.11], [0.49, 3.09, 36.13], [-2.67, 3.09, 35.07], [-2.67, 5.31, 34.09], [-0.56, 3.83, 34.08], [1.54, 4.57, 33.15], [-1.66, 4.62, 31.98], [-3.76, 3.82, 31.27], [-1.58, 2.35, 31.23], [0.48, 3.03, 30.2], [-6.87, 6.06, 41.02], [1.58, 2.31, 39.99], [-4.81, 6.83, 39.99], [-2.67, 7.54, 39.27], [-5.82, 7.55, 38.02], [2.58, 3.84, 37.11], [-3.71, 8.29, 37.11], [-3.72, 6.06, 36.13], [-6.87, 6.06, 35.07], [1.54, 2.35, 34.1], [-4.77, 6.83, 34.07], [-2.65, 7.55, 33.14], [-5.88, 7.58, 31.96], [0.44, 0.79, 31.17], [-5.75, 5.34, 31.15], [-3.56, 5.97, 30.28], [-0.57, 6.06, 41.02], [-0.52, 8.26, 39.99], [1.49, 6.83, 39.99], [-0.57, 1.6, 39.27], [0.48, 7.55, 38.02], [-3.73, 3.84, 37.11], [-1.61, 2.34, 37.11], [2.59, 6.06, 36.13], [-0.57, 6.06, 35.07], [-0.56, 8.3, 34.08], [1.54, 6.81, 34.1], [-0.54, 1.58, 33.18], [0.53, 7.53, 31.99], [-1.56, 6.93, 31.12], [0.44, 5.28, 31.17], [2.46, 6.12, 30.17], [-4.77, 9.03, 41.02], [3.68, 5.28, 39.99], [-2.71, 9.81, 39.99], [-4.77, 4.57, 39.27], [-3.72, 10.52, 38.02], [0.48, 0.86, 37.11], [-5.81, 5.32, 37.11], [-1.62, 9.03, 36.13], [-4.77, 9.03, 35.07], [3.64, 5.31, 34.06], [-2.69, 9.77, 34.11], [-4.82, 4.6, 33.18], [-3.65, 10.44, 31.93], [2.58, 3.9, 31.16], [-3.73, 8.18, 31.17], [-1.58, 9.11, 30.1]], "relaxed_positions_A": [[-4.2, 6.17, 6.98], [-4.21, 8.83, 7.06], [-2.1, 8.96, 8.9], [-2.1, 5.98, 8.83], [-4.2, 6.03, 11.2], [-4.2, 8.81, 11.23], [-2.1, 8.92, 13.23], [-2.1, 5.94, 13.23], [-4.2, 5.94, 15.33], [-4.2, 8.92, 15.33], [-2.1, 8.92, 17.43], [-2.1, 5.94, 17.43], [-4.2, 5.94, 19.53], [-4.2, 8.92, 19.53], [-2.1, 8.92, 21.63], [-2.1, 5.94, 21.63], [-4.21, 5.95, 23.67], [-4.22, 8.91, 23.67], [-2.14, 8.92, 25.87], [-2.03, 5.96, 25.87], [-4.26, 6.02, 27.54], [-4.21, 8.89, 27.83], [0.0, 0.22, 6.98], [-0.0, 2.88, 7.06], [2.1, 3.02, 8.9], [-6.3, 5.98, 8.83], [-0.0, 0.08, 11.2], [0.0, 2.87, 11.23], [2.1, 2.97, 13.23], [-6.3, 5.94, 13.23], [0.0, 0.0, 15.33], [0.0, 2.97, 15.33], [-6.3, 8.92, 17.43], [-6.3, 5.94, 17.43], [0.0, 0.0, 19.53], [0.0, 2.97, 19.53], [2.1, 2.97, 21.63], [-6.3, 5.94, 21.63], [-0.04, 0.04, 23.72], [-0.08, 2.99, 23.74], [-6.23, 8.99, 25.91], [-6.38, 5.97, 25.64], [-4.06, 11.73, 27.95], [0.08, 3.03, 27.91], [0.0, 6.17, 6.98], [-0.0, 8.83, 7.06], [-2.1, 3.02, 8.9], [2.1, 5.98, 8.83], [-0.0, 6.03, 11.2], [0.0, 8.81, 11.23], [-2.1, 2.97, 13.23], [2.1, 5.94, 13.23], [0.0, 5.94, 15.33], [-4.2, 2.97, 15.33], [-2.1, 2.97, 17.43], [2.1, 5.94, 17.43], [0.0, 5.94, 19.53], [-4.2, 2.97, 19.53], [-2.1, 2.97, 21.63], [2.1, 5.94, 21.63], [0.0, 5.95, 23.74], [-4.14, 2.96, 23.73], [-2.12, 2.97, 25.88], [2.16, 5.99, 26.06], [0.01, 6.08, 28.21], [-4.3, 3.01, 27.94], [-2.65, 3.08, 41.04], [-2.61, 5.28, 40.02], [-0.59, 3.86, 40.02], [1.55, 4.57, 39.3], [-1.6, 4.58, 38.05], [-1.61, 6.81, 37.14], [0.51, 5.32, 37.14], [0.5, 3.09, 36.15], [-2.65, 3.09, 35.1], [-2.64, 5.3, 34.1], [-0.53, 3.84, 34.13], [1.58, 4.56, 33.15], [-1.6, 4.61, 31.98], [-3.7, 3.84, 31.28], [-1.58, 2.34, 31.2], [0.5, 3.04, 30.18], [-6.85, 6.06, 41.04], [1.6, 2.31, 40.02], [-4.79, 6.83, 40.02], [-2.65, 7.54, 39.3], [-5.8, 7.55, 38.05], [2.6, 3.83, 37.14], [-3.69, 8.29, 37.14], [-3.7, 6.06, 36.15], [-6.85, 6.06, 35.1], [1.54, 2.33, 34.12], [-4.76, 6.83, 34.09], [-2.64, 7.55, 33.15], [-5.83, 7.56, 31.95], [0.46, 0.81, 31.2], [-5.73, 5.33, 31.11], [-3.55, 5.98, 30.26], [-0.55, 6.06, 41.04], [-0.51, 8.25, 40.02], [1.51, 6.83, 40.02], [-0.55, 1.6, 39.3], [0.5, 7.55, 38.05], [-3.71, 3.83, 37.14], [-1.59, 2.34, 37.14], [2.61, 6.06, 36.15], [-0.55, 6.06, 35.1], [-0.54, 8.3, 34.12], [1.54, 6.8, 34.13], [-0.56, 1.6, 33.17], [0.54, 7.54, 31.98], [-1.55, 6.9, 31.13], [0.48, 5.29, 31.17], [2.49, 6.11, 30.15], [-4.75, 9.03, 41.04], [3.7, 5.28, 40.02], [-2.69, 9.81, 40.02], [-4.75, 4.57, 39.3], [-3.7, 10.52, 38.05], [0.49, 0.86, 37.14], [-5.79, 5.32, 37.14], [-1.6, 9.03, 36.15], [-4.75, 9.03, 35.1], [3.68, 5.31, 34.07], [-2.66, 9.77, 34.14], [-4.8, 4.61, 33.18], [-3.65, 10.46, 31.93], [2.61, 3.88, 31.16], [-3.71, 8.19, 31.19], [-1.45, 9.08, 30.04]], "largest_force_eV_per_A": 0.053}, "notes_on_the_results": {"warnings": ["Spin–orbit coupling may close or invert PbS's gap, so its edges may be out by a few tenths of an eV.", "A negative barrier's size isn't reliable, since the edges were corrected after the charge had settled, and the k-mesh misses the band's extremum. It means that there is little or no barrier, and that the other is about the gap.", "The comparison with measurements had no search of the whole zone, and took every spin–orbit shift from r²SCAN, so it doesn't test how the edges of PbS are found here."]}, "run_times": ["structure search with the learned potential PET-MAD and D3 (130 atoms): 229 s on 16 vCPUs (AMD EPYC).", "r²SCAN+rVV10 potentials and edges of a bulk crystal in our DFT code (2 atoms): 5 s on 16 vCPUs (AMD EPYC).", "HSE06 band edges of a bulk crystal in our DFT code (2 atoms): 8 s on 16 vCPUs (AMD EPYC).", "r²SCAN+rVV10 relaxation of a slab in our DFT code, 3 runs (64 to 130 atoms): 149 to 599 s each on 16 vCPUs (Intel Xeon).", "r²SCAN+rVV10 single point of a slab in our DFT code (130 atoms): 471 s on 60 vCPUs (Intel Xeon).", "r²SCAN+rVV10 single point of a slab in our DFT code, 2 runs (64 to 66 atoms): 157 to 248 s each on 16 vCPUs (Intel Xeon).", "HSE06 band edges of PbS, at listed points and over the zone, in our DFT code (2 atoms): 9 s on 16 vCPUs (AMD EPYC).", "HSE06 band edges of PbS over the zone, without and with spin–orbit coupling, each started from r²SCAN, in our DFT code (2 atoms): 54 s on 16 vCPUs (Intel Xeon)."]}